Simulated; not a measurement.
{"material": "P6₃/m Nb₃Se₄(10-10) on Fm-3m Rb₂Te(110)", "family": "metals on semiconductors and insulators", "design": {"substrate": "Rb2Te", "film": "Nb3Se4", "fit": 1}, "method": "One abrupt interface between two stoichiometric slabs in vacuum, at 0 K, with the film strained to the substrate. Indices are on the axes of each space group's standard setting. Each crystal was relaxed beforehand in r²SCAN+rVV10 in VASP. The learned potential PET-MAD ranked its faces and endings, and with D3 chose the arrangement, and but for magnetic metals and some other magnets set the film's thinning and inner displacements and each slab's far face, which DFT holds as they are. r²SCAN+rVV10 in our DFT code (PAW, 480 eV, dipole correction) relaxed up to 6 Å on each side of the interface, and the same atoms of each slab alone, for up to three pairs of endings. The values are those of the pair with the highest work of separation less the cost of its two cuts, which is the potential's less what the bare slabs gain in DFT. Band edges are those of the unstrained bulk crystals in HSE06, plus any spin–orbit shift from r²SCAN in VASP, lined up by the atoms' potentials in each slab's middle, and followed to the interface along any field there.", "check_against_measurements": {"summary": "The barriers were compared with published measurements on 249 pairs, whatever face was measured and with a pair's two barriers related by its measured gap, and were 0.45 eV off for electrons and 0.53 for holes (root mean square), with the largest misses on wide gaps. Their differences between two substrates under one metal beat predicting none, though for electrons only narrowly without the gaps of over 5 eV, but those between two metals on one substrate didn't: they were 0.44 eV off against 0.38, though 70% of those measured at 0.2 eV or more had the right sign. The works were compared with those of 62 pairs, mostly from liquid drops on ceramics or glass and then raised by 28% (the median by which the solid metals' calculated surface energies exceed their liquids' measured surface tensions), and were 0.76 J/m² too high on average, most of all on nitrides, SiC and diamond, and their differences were worse than predicting none (1.04 against 0.54 J/m²). The dipole is unchecked. Where two metals' barriers were calculated to differ by 0.65 eV or more, the measured difference was typically a third of that, so a ranking of metals is the calculation's, and may not hold in real contacts. The 25 electron barriers that were calculated at 0.6 eV or less, with 1.5 eV or more for holes, were 0.5 eV too low on average. About a fifth of the library was added after this comparison: most of its magnets, ordered alloys and semimetals, every crystal of over 24 atoms, and those with Pr, Nd or a noble gas. Eleven electron barriers with those metals, seven of them Cr's, were then 0.77 eV off, or 0.43 without Cr on BN, which was 2.2 eV too low. Three more were stopped unfinished.", "properties": {"electron barrier": {"bar": "missed, with an error in a change of substrate of 0.63 eV, against a bar of 0.40 and 1.31 for predicting no change", "least_change_taken_as_resolved": "0.65 eV"}, "hole barrier": {"bar": "missed, with an error in a change of substrate of 0.80 eV, against a bar of 0.40 and 1.71 for predicting no change", "least_change_taken_as_resolved": "0.8 eV"}}, "failed": {"a barrier's change between two metals on one substrate": "an error of 0.44 eV, against a bar of 0.40 and 0.38 for predicting no change", "work of separation": "an error in a change of 1.04 J/m², against a bar of 0.45 and 0.54 for predicting no change"}}, "known_limit": "Against measurements of liquid metals on crystals with a gap, this method's works of separation did worse than predicting no change. They are those of ideal, clean faces, and can be many times the measured ones, above all on diamond, SiC and nitrides. Our DFT code often warns that a k-mesh, which is shifted off Γ, lacks the crystal's symmetry. For 107 bulk crystals with that warning, the HSE06 gaps were within 0.1 eV of VASP's. Its effect on the slabs is untested.", "warnings": ["Nothing tests whether the two crystals would react, or whether this interface could be grown. Other faces, endings or oxygen contents can give very different values."], "substrate": {"formula": "Rb2Te", "space_group": "Fm-3m", "lattice_lengths_A": [8.488, 8.488, 8.488], "face": "(110)", "cells_in_the_ending": 1, "outer_planes_before_relaxing": "Rb₂Te, Rb₂Te at 3.0 Å", "hse06_gap_eV": 2.52, "r2scan_rvv10_gap_without_spin_orbit_coupling_eV": 2.21, "spin_orbit_coupling_included": true, "bare_ionisation_energy_eV": 4.19, "bare_electron_affinity_eV": 1.67}, "film": {"formula": "Nb3Se4", "space_group": "P6_3/m", "lattice_lengths_A": [10.063, 10.063, 3.47], "face": "(10-10)", "cells_in_the_ending": 1, "outer_planes_before_relaxing": "Se, Se₂ at 0.5 Å, Nb at 0.9 Å, Nb₂ at 1.9 Å", "note": "The lattice lengths are the unstrained crystal's, and the bare levels the strained film's.", "bare_work_function_eV": 4.99}, "fit": "3 cells of Nb₃Se₄(10-10) on 2 of Rb₂Te(110), with [1-21-3] along [1-1-2], in 101.9 Å² and 120 atoms; the film is strained by −0.1% and −2.6% in the plane and +1.1% along its normal", "values": {"electron_barrier_eV": 1.62, "hole_barrier_eV": 0.9, "work_of_separation_J_per_m2": 0.38, "shortest_distance_across_A": 3.22, "interface_dipole_eV": 1.69}, "standard_errors": {}, "definitions": {"electron_barrier_eV": "The substrate's conduction edge less the Fermi level.", "hole_barrier_eV": "The Fermi level less the substrate's valence edge.", "work_of_separation_J_per_m2": "The energy to part the interface into two relaxed slabs, with the film still strained.", "shortest_distance_across_A": "The shortest distance between an atom of the substrate and one of the film.", "interface_dipole_eV": "How far joining raises the film's levels against the substrate's, from where a common vacuum level puts them."}, "search": ["the learned potential PET-MAD, with D3's dispersion, relaxed 32 placings of 2 pairs of endings, and has a work of separation of 0.43 J/m² for this one", "Rb₂Te ends, before relaxing and in one cell of its face, in Rb₂Te, Rb₂Te at 3.0 Å", "Nb₃Se₄ ends, before relaxing and in one cell of its face, in Se, Se₂ at 0.5 Å, Nb at 0.9 Å, Nb₂ at 1.9 Å"], "other_endings": [], "bonding": "shortest distance across 3.22 Å (Se–Rb, the film's atom first); contacts within 1.17 times their covalent radii and 0.7 Å of both atoms' shortest: Se–Rb 7.9 per nm² at 3.22–3.80 Å, Nb–Te 1.0 per nm² at 3.42 Å, Nb–Rb 2.0 per nm² at 3.90–4.03 Å", "structure": {"cell_A": [[6.002, 8.488, 0.0], [-6.002, 8.488, 0.0], [0.0, 0.0, 48.0]], "symbols": "Rb Rb Te Rb Rb Te Rb Rb Te Rb Rb Te Rb Rb Te Rb Rb Te Rb Rb Te Rb Rb Te Rb Rb Te Rb Rb Te Rb Rb Te Rb Rb Te Nb Se Se Nb Se Se Se Nb Nb Nb Nb Se Se Se Nb Se Se Nb Se Se Se Nb Nb Nb Nb Se Se Se Nb Se Se Nb Se Se Se Nb Nb Nb Nb Se Se Se Nb Se Se Nb Se Se Se Nb Nb Nb Nb Se Se Se Nb Se Se Nb Se Se Se Nb Nb Nb Nb Se Se Se Nb Se Se Nb Se Se Se Nb Nb Nb Nb Se Se Se", "substrate_atoms": 36, "positions_from_the_learned_potential_A": [[-0.01, 6.22, 7.23], [-0.0, 2.26, 7.23], [2.99, 4.24, 7.36], [-3.0, 10.6, 10.25], [3.0, 6.38, 10.25], [5.99, 8.49, 10.12], [-0.0, 6.37, 13.2], [0.0, 2.12, 13.2], [-3.0, 12.73, 13.2], [-3.0, 10.61, 16.2], [3.0, 6.37, 16.2], [0.0, 0.0, 16.2], [0.04, 6.35, 19.33], [-0.01, 2.25, 18.99], [-3.0, 12.7, 19.25], [-3.17, 10.53, 22.3], [3.21, 6.43, 22.2], [5.96, 8.54, 21.62], [-0.01, 14.71, 7.23], [-0.0, 10.75, 7.23], [2.99, 12.73, 7.36], [3.0, 10.6, 10.25], [-3.0, 6.38, 10.25], [-0.01, 8.49, 10.12], [-0.0, 14.85, 13.2], [0.0, 10.61, 13.2], [-3.0, 4.24, 13.2], [3.0, 10.61, 16.2], [-3.0, 6.37, 16.2], [0.0, 8.49, 16.2], [-0.03, 14.74, 19.0], [-0.01, 10.59, 19.33], [2.99, 12.75, 19.16], [2.96, 10.56, 22.16], [-3.02, 6.61, 21.91], [0.07, 8.47, 22.47], [4.33, 7.13, 40.77], [2.31, 5.7, 40.62], [4.47, 9.35, 39.48], [2.32, 7.83, 39.09], [0.45, 6.52, 37.53], [3.86, 6.81, 37.09], [-5.0, 9.03, 37.0], [4.49, 9.37, 36.63], [0.96, 4.75, 35.71], [1.78, 7.46, 35.49], [-5.75, 8.49, 34.56], [3.74, 8.83, 34.19], [0.89, 2.56, 34.11], [2.28, 5.69, 33.67], [0.41, 4.36, 32.13], [-5.68, 8.51, 31.73], [0.43, 6.5, 30.67], [0.34, 2.16, 30.28], [4.5, 9.36, 28.65], [-0.08, 4.0, 28.31], [3.08, 6.24, 28.35], [0.54, 6.58, 27.9], [5.01, 7.6, 26.83], [-0.11, 1.85, 26.7], [2.39, 5.79, 25.96], [-0.1, 6.07, 25.4], [2.95, 8.24, 25.14], [-5.6, 8.58, 24.93], [0.33, 12.79, 40.77], [-1.69, 11.36, 40.62], [0.47, 15.01, 39.48], [-1.68, 13.49, 39.09], [2.45, 3.69, 37.53], [-0.14, 12.46, 37.09], [-3.0, 6.2, 37.0], [0.49, 15.03, 36.63], [-3.04, 10.41, 35.71], [-2.22, 13.12, 35.49], [-3.75, 5.66, 34.56], [-0.26, 14.49, 34.19], [-3.12, 8.22, 34.11], [-1.72, 11.35, 33.67], [-3.6, 10.02, 32.13], [-3.68, 5.68, 31.73], [2.43, 3.67, 30.67], [-3.66, 7.82, 30.28], [0.49, 15.01, 28.68], [-4.08, 9.65, 28.31], [-0.91, 11.88, 28.35], [2.56, 3.73, 27.94], [1.0, 13.24, 26.87], [-4.14, 7.49, 26.71], [-1.57, 11.41, 25.96], [1.94, 3.32, 25.39], [-1.1, 13.89, 25.17], [-3.64, 5.71, 24.93], [2.33, 9.96, 40.77], [0.31, 8.53, 40.62], [2.47, 12.18, 39.48], [0.32, 10.66, 39.09], [-1.55, 9.34, 37.53], [1.86, 9.63, 37.09], [-0.99, 3.37, 37.0], [2.49, 12.2, 36.63], [-1.04, 7.58, 35.71], [-0.22, 10.29, 35.49], [-1.75, 2.83, 34.56], [1.74, 11.66, 34.19], [-1.12, 5.39, 34.11], [0.28, 8.52, 33.67], [-1.59, 7.19, 32.13], [-1.68, 2.85, 31.73], [-1.57, 9.33, 30.67], [-1.66, 4.99, 30.28], [2.5, 12.17, 28.67], [-2.09, 6.82, 28.3], [1.09, 9.07, 28.18], [-1.44, 9.39, 27.9], [3.02, 10.43, 26.81], [-2.13, 4.66, 26.72], [0.36, 8.57, 25.74], [-2.15, 8.96, 25.42], [0.92, 11.11, 25.14], [-1.55, 2.95, 24.9]], "relaxed_positions_A": [[-0.01, 6.22, 7.23], [-0.0, 2.26, 7.23], [2.99, 4.24, 7.36], [-3.0, 10.6, 10.25], [3.0, 6.38, 10.25], [5.99, 8.49, 10.12], [0.0, 6.37, 13.2], [0.0, 2.12, 13.2], [-3.0, 12.73, 13.2], [-3.0, 10.61, 16.2], [3.0, 6.37, 16.2], [0.0, 0.0, 16.2], [0.07, 6.38, 19.28], [-0.0, 2.25, 19.03], [-2.98, 12.7, 19.25], [-3.08, 10.54, 22.31], [3.15, 6.42, 22.19], [6.0, 8.52, 21.74], [-0.01, 14.71, 7.23], [-0.0, 10.75, 7.23], [2.99, 12.73, 7.36], [3.0, 10.6, 10.25], [-3.0, 6.38, 10.25], [-0.01, 8.49, 10.12], [0.0, 14.85, 13.2], [0.0, 10.61, 13.2], [-3.0, 4.24, 13.2], [3.0, 10.61, 16.2], [-3.0, 6.37, 16.2], [0.0, 8.49, 16.2], [-0.0, 14.73, 19.03], [0.01, 10.58, 19.3], [3.01, 12.74, 19.15], [2.94, 10.58, 22.16], [-2.92, 6.59, 21.91], [0.1, 8.49, 22.39], [4.31, 7.13, 40.79], [2.28, 5.7, 40.64], [4.45, 9.35, 39.49], [2.3, 7.83, 39.1], [0.43, 6.52, 37.55], [3.84, 6.81, 37.1], [-5.02, 9.03, 37.01], [4.47, 9.37, 36.65], [0.94, 4.75, 35.73], [1.75, 7.46, 35.51], [-5.77, 8.49, 34.58], [3.72, 8.83, 34.21], [0.86, 2.56, 34.13], [2.26, 5.69, 33.69], [0.38, 4.36, 32.14], [-5.71, 8.51, 31.74], [0.4, 6.5, 30.69], [0.32, 2.16, 30.29], [4.48, 9.38, 28.63], [-0.09, 4.0, 28.32], [3.06, 6.25, 28.38], [0.54, 6.6, 27.92], [4.95, 7.56, 26.84], [-0.12, 1.89, 26.69], [2.38, 5.79, 25.96], [-0.1, 6.1, 25.4], [2.94, 8.24, 25.16], [-5.63, 8.57, 24.97], [0.3, 12.79, 40.79], [-1.72, 11.36, 40.64], [0.44, 15.01, 39.49], [-1.7, 13.49, 39.1], [2.43, 3.69, 37.55], [-0.16, 12.46, 37.1], [-3.02, 6.2, 37.01], [0.47, 15.03, 36.65], [-3.06, 10.41, 35.73], [-2.25, 13.12, 35.51], [-3.77, 5.66, 34.58], [-0.28, 14.49, 34.21], [-3.14, 8.22, 34.13], [-1.74, 11.35, 33.69], [-3.62, 10.02, 32.14], [-3.71, 5.68, 31.74], [2.4, 3.67, 30.69], [-3.69, 7.82, 30.29], [0.49, 15.02, 28.66], [-4.09, 9.66, 28.31], [-0.93, 11.89, 28.38], [2.55, 3.75, 27.94], [0.96, 13.23, 26.86], [-4.11, 7.49, 26.69], [-1.59, 11.4, 25.95], [1.92, 3.32, 25.38], [-1.11, 13.89, 25.18], [-3.66, 5.7, 24.92], [2.3, 9.96, 40.79], [0.28, 8.53, 40.64], [2.44, 12.18, 39.49], [0.3, 10.66, 39.1], [-1.57, 9.34, 37.55], [1.84, 9.63, 37.1], [-1.02, 3.37, 37.01], [2.47, 12.2, 36.65], [-1.06, 7.58, 35.73], [-0.25, 10.29, 35.51], [-1.77, 2.83, 34.58], [1.72, 11.66, 34.21], [-1.14, 5.39, 34.13], [0.26, 8.52, 33.69], [-1.62, 7.19, 32.14], [-1.71, 2.85, 31.74], [-1.6, 9.33, 30.69], [-1.68, 4.99, 30.29], [2.49, 12.18, 28.67], [-2.1, 6.83, 28.31], [1.07, 9.08, 28.26], [-1.45, 9.4, 27.91], [2.96, 10.42, 26.8], [-2.13, 4.69, 26.72], [0.37, 8.59, 25.79], [-2.13, 8.94, 25.4], [0.91, 11.12, 25.15], [-1.58, 2.96, 24.91]], "largest_force_eV_per_A": 0.071}, "run_times": ["structure search with the learned potential PET-MAD and D3 (120 atoms): 185 s on 16 vCPUs (AMD EPYC).", "r²SCAN+rVV10 potentials and edges of a bulk crystal in our DFT code (3 atoms): 4 s on 16 vCPUs (AMD EPYC).", "HSE06 band edges of a bulk crystal in our DFT code (3 atoms): 5 s on 16 vCPUs (AMD EPYC).", "r²SCAN+rVV10 relaxation of a slab in our DFT code, 3 runs (36 to 120 atoms): 32 to 579 s each on 16 vCPUs (AMD EPYC, Intel Xeon).", "r²SCAN+rVV10 single point of a slab in our DFT code, 3 runs (36 to 120 atoms): 33 to 416 s each on 16 vCPUs (AMD EPYC, Intel Xeon)."]}